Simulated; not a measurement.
{"formula": "Fr2Cd2S3", "space_group": "C2/m", "property": "Bader charges", "method": {"name": "r²SCAN+rVV10, with Bader's analysis of the density", "program": "our DFT code", "known_error": "In our tests on over 100 crystals, our DFT code's and VASP's mean charges of an element differed by 0.01 e in the median, and by about 0.3 e at most, in perchlorates, where our DFT code's match a calculation with all the electrons."}, "notes": ["Sites are numbered by element in the order of the structure's list, and are given only where an element's atoms differ by 0.05 e or more.", "A Bader charge is not an oxidation state: in a salt it's usually smaller, and in an alloy it also counts how the atoms share the space.", "Our own script averages the atoms' charges, and gives any maximum of the density on a bond between two like atoms of a non-metal or metalloid to those atoms.", "The values leave out spin–orbit coupling.", "The remaining notes are on the crystal's structure and ground state.", "Nearly all the compounds of Fr from which the hull is built are copies of like elements' compounds, so a missing competing phase is likelier than usual.", "The gap in r²SCAN+rVV10 is typically 20 to 30% too narrow, by our tests."], "structure": {"cell": {"a": 14.15, "b": 4.277, "c": 8.884, "beta": 124.4}, "sites": [["Fr", "4i", 0.4307, 0, 0.6497], ["Cd", "4i", 0.1965, 0, 0.0753], ["S", "2a", 0, 0, 0], ["S", "4i", 0.1861, 0, 0.7662]], "relaxed_in": "r²SCAN+rVV10", "starting_structure": "a guess, made by putting other elements into another crystal's structure, with its cell estimated from like compounds, by learned potentials and a fit to DFT's volumes"}, "values": {"mean_charges_e": {"Fr": 0.8, "Cd": 0.87, "S": -1.12}, "charges_of_unlike_sites_e": {"S1": -1.17, "S2": -1.09}, "mean_basin_volumes_Å3": {"Fr": 42.1, "Cd": 20.2, "S": 32.4}}, "ground_state": {"method": "r²SCAN+rVV10", "program": "our DFT code", "energy_above_hull_meV_per_atom": 30, "magnetic_order": "none"}, "run_times": {"this_property": ["Our DFT code, r²SCAN+rVV10 single point with Bader charges (7 atoms, 200 k-points): 39 s on 4 vCPUs (Intel Xeon)."]}}